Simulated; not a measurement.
{"material": "P6₃/mmc CaIn₂P₂(0001) on Cmc2₁ Cs₂S₃(110)", "family": "junctions of semiconductors and insulators", "design": {"substrate": "Cs2S3", "film": "CaIn2P2", "fit": 1}, "method": "One abrupt interface between two stoichiometric slabs in vacuum, at 0 K, with the film strained to the substrate. Indices are on the axes of each space group's standard setting. Each crystal was relaxed beforehand in r²SCAN+rVV10 in VASP. The learned potential PET-MAD ranked its faces and endings, and with D3 chose the arrangement, and but for magnetic metals and some other magnets set the film's thinning and inner displacements and each slab's far face, which DFT holds as they are. r²SCAN+rVV10 in our DFT code (PAW, 480 eV, dipole correction) relaxed up to 6 Å on each side of the interface, and the same atoms of each slab alone, for up to three pairs of endings. The values are those of the pair with the highest work of separation less the cost of its two cuts, which is the potential's less what the bare slabs gain in DFT. Band edges are those of the unstrained bulk crystals in HSE06, plus any spin–orbit shift from r²SCAN in VASP, lined up by the atoms' potentials in each slab's middle, and followed to the interface along any field there.", "check_against_measurements": {"summary": "The valence offsets were compared with published measurements on 103 pairs, whatever face was measured, and the conduction offsets on 40, many of them derived from measured gaps. They were 0.91 and 0.93 eV off (root mean square). Half of the valence offsets were within 0.38 eV, but 19 missed by over 1 eV, and the worst by 3.9 eV. Sorted afterwards, those with a face that is said to be made neutral by a partly filled plane, or with a warning of a field, did no better than predicting no change, and those with a gap of over 6 eV were about 1.2 eV off. The work and the dipole are unchecked. About a fifth of the library was added after this comparison: most of its magnets, ordered alloys and semimetals, every crystal of over 24 atoms, and those with Pr, Nd or a noble gas.", "properties": {"valence offset": {"bar": "missed, with a mean error in a change of 0.92 eV, against a bar of 0.35 and 1.76 for predicting no change", "least_change_taken_as_resolved": "0.95 eV"}, "conduction offset": {"bar": "missed, with a mean error in a change of 0.70 eV, against a bar of 0.35 and 1.42 for predicting no change", "least_change_taken_as_resolved": "0.95 eV"}}}, "warnings": ["Nothing tests how far the two crystals would react in time, or whether this interface could be grown. Other faces, endings or oxygen contents can give very different values."], "caution": "Some of these results are doubtful; see the notes after them.", "substrate": {"formula": "Cs2S3", "space_group": "Cmc2_1", "lattice_lengths_A": [7.67, 10.953, 7.985], "face": "(110)", "cells_in_the_ending": 1, "outer_planes_before_relaxing": "CsS, S at 1.4 Å, Cs at 2.1 Å, S at 2.4 Å", "on_the_relaxed_bare_face": "each element's outermost atom lies at a depth of 0.0 Å for Cs and 0.0 Å for S", "hse06_gap_eV": 2.42, "r2scan_rvv10_gap_without_spin_orbit_coupling_eV": 1.62, "spin_orbit_coupling_included": true, "bare_ionisation_energy_eV": 3.9, "bare_electron_affinity_eV": 1.48}, "film": {"formula": "CaIn2P2", "space_group": "P6_3/mmc", "lattice_lengths_A": [4.036, 4.036, 17.422], "face": "(0001)", "cells_in_the_ending": 1, "outer_planes_before_relaxing": "In, P at 1.2 Å, Ca at 3.0 Å", "on_the_relaxed_bare_face": "each element's outermost atom lies at a depth of 0.0 Å for In, 1.6 Å for P and 3.6 Å for Ca", "note": "The lattice lengths are the unstrained crystal's, and the bare levels the strained film's.", "hse06_gap_eV": 1.14, "r2scan_rvv10_gap_without_spin_orbit_coupling_eV": 0.86, "spin_orbit_coupling_included": true, "bare_ionisation_energy_eV": 4.4, "bare_electron_affinity_eV": 3.26}, "fit": "4 cells of CaIn₂P₂(0001) on 1 of Cs₂S₃(110), with [1-100] along [1-10], in 53.4 Å² and 90 atoms; the film is strained by −1.1% and −4.3% in the plane and +1.8% along its normal", "values": {"valence_offset_eV": 1.22, "conduction_offset_eV": -0.05, "work_of_separation_J_per_m2": 0.61, "shortest_distance_across_A": 2.58, "interface_dipole_eV": 1.72, "alignment": "between types I and II, as the two conduction edges are nearly level"}, "standard_errors": {}, "definitions": {"valence_offset_eV": "The film's valence edge less the substrate's.", "conduction_offset_eV": "The film's conduction edge less the substrate's.", "work_of_separation_J_per_m2": "The energy to part the interface into two relaxed slabs, with the film still strained.", "shortest_distance_across_A": "The shortest distance between an atom of the substrate and one of the film.", "interface_dipole_eV": "How far joining raises the film's levels against the substrate's, from where a common vacuum level puts them."}, "search": ["the learned potential PET-MAD, with D3's dispersion, relaxed 32 placings, and has a work of separation of 0.62 J/m² for this one", "Cs₂S₃ ends, before relaxing and in one cell of its face, in CsS, S at 1.4 Å, Cs at 2.1 Å, S at 2.4 Å", "CaIn₂P₂ ends, before relaxing and in one cell of its face, in In, P at 1.2 Å, Ca at 3.0 Å"], "other_endings": [], "bonding": "shortest distance across 2.58 Å (In–S, the film's atom first); contacts within 1.17 times their covalent radii and 0.7 Å of both atoms' shortest: In–S 1.9 per nm² at 2.58 Å, In–Cs 7.5 per nm² at 3.53–4.46 Å, P–Cs 1.9 per nm² at 4.04 Å", "structure": {"cell_A": [[6.686, 0.0, 0.0], [0.0, 7.985, 0.0], [0.0, 0.0, 57.6]], "symbols": "Cs S S Cs S S Cs S S Cs Cs S S Cs S S Cs S S Cs Cs S S Cs S S Cs S S Cs In P Ca P In In P Ca P In In P Ca P In In P Ca P In In P Ca P In In P Ca P In In P Ca P In In P Ca P In In P Ca P In In P Ca P In In P Ca P In In P Ca P In", "substrate_atoms": 30, "positions_from_the_learned_potential_A": [[0.33, 7.78, 6.86], [3.65, 6.79, 6.91], [2.5, 5.6, 8.15], [3.46, 1.89, 8.72], [0.12, 2.61, 9.11], [1.97, 6.73, 9.83], [5.32, 5.74, 9.98], [6.19, 1.47, 10.75], [4.85, 2.65, 11.84], [1.51, 3.95, 12.14], [2.72, 7.94, 12.99], [6.06, 6.64, 13.28], [4.73, 5.49, 14.4], [5.69, 1.72, 15.07], [2.37, 2.65, 15.38], [4.14, 6.64, 16.03], [0.82, 5.72, 16.34], [1.78, 1.49, 17.01], [0.45, 2.65, 18.12], [3.79, 3.95, 18.42], [5.01, 7.94, 19.27], [1.69, 6.63, 19.63], [0.28, 5.49, 20.68], [1.19, 1.69, 21.45], [4.5, 2.71, 21.65], [6.25, 6.71, 22.22], [2.92, 6.0, 22.86], [4.18, 1.5, 23.3], [3.15, 2.72, 24.69], [6.31, 4.0, 24.2], [6.48, 6.35, 50.74], [0.87, 4.36, 49.45], [5.31, 4.36, 47.69], [6.41, 6.35, 45.83], [0.81, 4.35, 44.61], [0.81, 4.35, 41.83], [6.4, 6.35, 40.61], [5.3, 4.35, 38.78], [0.85, 4.35, 36.96], [6.45, 6.35, 35.74], [6.45, 6.35, 32.96], [0.85, 4.36, 31.74], [5.27, 4.39, 29.99], [6.35, 6.4, 28.15], [0.8, 4.36, 27.54], [6.48, 2.36, 50.74], [0.87, 0.36, 49.45], [5.31, 0.36, 47.69], [6.41, 2.36, 45.83], [0.81, 0.36, 44.61], [0.81, 0.36, 41.83], [6.4, 2.35, 40.61], [5.3, 0.36, 38.78], [0.85, 0.36, 36.96], [6.45, 2.35, 35.74], [6.45, 2.36, 32.96], [0.85, 0.36, 31.74], [5.28, 0.35, 29.85], [6.44, 2.16, 27.75], [0.95, 0.09, 26.27], [3.14, 0.36, 50.74], [4.22, 6.35, 49.45], [1.97, 6.35, 47.69], [3.06, 0.36, 45.83], [4.15, 6.35, 44.61], [4.15, 6.35, 41.83], [3.06, 0.36, 40.61], [1.96, 6.35, 38.78], [4.19, 6.35, 36.96], [3.1, 0.36, 35.74], [3.1, 0.36, 32.96], [4.2, 6.35, 31.74], [1.96, 6.41, 29.91], [3.0, 0.3, 28.12], [4.19, 6.45, 26.5], [3.14, 4.36, 50.74], [4.22, 2.36, 49.45], [1.97, 2.36, 47.69], [3.06, 4.36, 45.83], [4.15, 2.36, 44.61], [4.15, 2.35, 41.83], [3.06, 4.35, 40.61], [1.96, 2.36, 38.78], [4.19, 2.35, 36.96], [3.1, 4.35, 35.74], [3.1, 4.36, 32.96], [4.2, 2.36, 31.74], [1.96, 2.28, 29.91], [3.16, 4.44, 28.12], [4.02, 2.31, 27.05]], "relaxed_positions_A": [[0.33, 7.78, 6.86], [3.65, 6.79, 6.91], [2.5, 5.6, 8.15], [3.46, 1.89, 8.72], [0.12, 2.61, 9.11], [1.97, 6.73, 9.83], [5.32, 5.74, 9.98], [6.19, 1.47, 10.75], [4.85, 2.65, 11.84], [1.51, 3.95, 12.14], [2.72, 7.94, 12.99], [6.06, 6.64, 13.28], [4.73, 5.49, 14.4], [5.69, 1.72, 15.07], [2.37, 2.65, 15.38], [4.14, 6.64, 16.03], [0.82, 5.72, 16.34], [1.78, 1.49, 17.01], [0.45, 2.65, 18.12], [3.79, 3.95, 18.42], [5.01, 7.94, 19.27], [1.71, 6.64, 19.61], [0.29, 5.49, 20.63], [1.2, 1.69, 21.47], [4.49, 2.72, 21.63], [6.25, 6.69, 22.17], [2.93, 5.99, 22.85], [4.18, 1.51, 23.29], [3.19, 2.75, 24.69], [6.34, 4.01, 24.2], [6.47, 6.34, 50.73], [0.86, 4.34, 49.44], [5.3, 4.35, 47.69], [6.39, 6.34, 45.82], [0.8, 4.34, 44.6], [0.79, 4.34, 41.82], [6.39, 6.33, 40.6], [5.28, 4.34, 38.78], [0.84, 4.34, 36.96], [6.43, 6.34, 35.73], [6.43, 6.34, 32.95], [0.84, 4.34, 31.74], [5.26, 4.38, 29.99], [6.35, 6.38, 28.11], [0.8, 4.32, 27.53], [6.47, 2.35, 50.73], [0.86, 0.35, 49.44], [5.3, 0.35, 47.69], [6.39, 2.35, 45.82], [0.8, 0.35, 44.6], [0.79, 0.35, 41.82], [6.39, 2.34, 40.6], [5.28, 0.35, 38.78], [0.84, 0.35, 36.96], [6.43, 2.34, 35.73], [6.43, 2.35, 32.95], [0.84, 0.35, 31.74], [5.28, 0.33, 29.87], [6.45, 2.12, 27.77], [0.96, 0.08, 26.27], [3.12, 0.35, 50.73], [4.2, 6.34, 49.44], [1.96, 6.34, 47.69], [3.05, 0.35, 45.82], [4.14, 6.34, 44.6], [4.14, 6.33, 41.82], [3.05, 0.35, 40.6], [1.94, 6.34, 38.78], [4.18, 6.34, 36.96], [3.09, 0.35, 35.73], [3.09, 0.35, 32.95], [4.18, 6.34, 31.74], [1.95, 6.4, 29.92], [3.0, 0.3, 28.13], [4.19, 6.49, 26.5], [3.12, 4.34, 50.73], [4.2, 2.35, 49.44], [1.96, 2.35, 47.69], [3.05, 4.34, 45.82], [4.14, 2.35, 44.6], [4.14, 2.34, 41.82], [3.05, 4.34, 40.6], [1.94, 2.34, 38.78], [4.18, 2.34, 36.96], [3.09, 4.34, 35.73], [3.09, 4.34, 32.95], [4.18, 2.35, 31.74], [1.95, 2.28, 29.93], [3.16, 4.44, 28.12], [4.03, 2.31, 27.09]], "largest_force_eV_per_A": 0.035}, "notes_on_the_results": {"warnings": ["The slab of CaIn₂P₂ carries a field, by which its levels are put 0.15 eV lower at the interface than in its middle. The values are less sure for that.", "Alone, the slab of CaIn₂P₂ has states deep in its gap, as a face that isn't fully reconstructed does. Its bare levels, the dipole and the work may therefore be far from a real surface's, and so may the line-up where the crystals hardly bond.", "The joined cell has next to no gap in r²SCAN, so the offsets depend on how the states there are filled."]}, "run_times": ["structure search with the learned potential PET-MAD and D3 (90 atoms): 193 s on 16 vCPUs (AMD EPYC).", "r²SCAN+rVV10 potentials and edges of a bulk crystal in our DFT code, 2 runs (10 atoms): 7 to 14 s each on 16 vCPUs (AMD EPYC, Intel Xeon).", "HSE06 band edges of a bulk crystal in our DFT code, 2 runs (10 atoms): 13 to 14 s each on 16 vCPUs (AMD EPYC, Intel Xeon).", "r²SCAN+rVV10 relaxation of a slab in our DFT code, 3 runs (30 to 90 atoms): 44 to 168 s each on 16 vCPUs (Intel Xeon).", "r²SCAN+rVV10 single point of a slab in our DFT code, 3 runs (30 to 90 atoms): 29 to 247 s each on 16 vCPUs (Intel Xeon)."]}